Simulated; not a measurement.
{"material": "I-42m Cu₂CdSnTe₄(101) on I4₁/amd GdVO₄(100)", "family": "junctions of semiconductors and insulators", "design": {"substrate": "GdVO4", "film": "Cu2CdSnTe4", "fit": 1}, "method": "One abrupt interface between two stoichiometric slabs in vacuum, at 0 K, with the film strained to the substrate. Indices are on the axes of each space group's standard setting. Each crystal was relaxed beforehand in r²SCAN+rVV10 in VASP. The learned potential PET-MAD ranked its faces and endings, and with D3 chose the arrangement, and but for magnetic metals and some other magnets set the film's thinning and inner displacements and each slab's far face, which DFT holds as they are. r²SCAN+rVV10 in our DFT code (PAW, 480 eV, dipole correction) relaxed up to 6 Å on each side of the interface, and the same atoms of each slab alone, for up to three pairs of endings. The values are those of the pair with the highest work of separation less the cost of its two cuts, which is the potential's less what the bare slabs gain in DFT. Band edges are those of the unstrained bulk crystals in HSE06, plus any spin–orbit shift from r²SCAN in VASP, lined up by the atoms' potentials in each slab's middle, and followed to the interface along any field there.", "check_against_measurements": {"summary": "The valence offsets were compared with published measurements on 103 pairs, whatever face was measured, and the conduction offsets on 40, many of them derived from measured gaps. They were 0.91 and 0.93 eV off (root mean square). Half of the valence offsets were within 0.38 eV, but 19 missed by over 1 eV, and the worst by 3.9 eV. Sorted afterwards, those with a face that is said to be made neutral by a partly filled plane, or with a warning of a field, did no better than predicting no change, and those with a gap of over 6 eV were about 1.2 eV off. The work and the dipole are unchecked. About a fifth of the library was added after this comparison: most of its magnets, ordered alloys and semimetals, every crystal of over 24 atoms, and those with Pr, Nd or a noble gas.", "properties": {"valence offset": {"bar": "missed, with a mean error in a change of 0.92 eV, against a bar of 0.35 and 1.76 for predicting no change", "least_change_taken_as_resolved": "0.95 eV"}, "conduction offset": {"bar": "missed, with a mean error in a change of 0.70 eV, against a bar of 0.35 and 1.42 for predicting no change", "least_change_taken_as_resolved": "0.95 eV"}}}, "known_limit": "Where our DFT code holds a lanthanide's 4f shell in the core, it uses pslibrary's PAW files with an added f projector. That projector was set by agreement with VASP, so a repeat in VASP isn't wholly independent. Our DFT code often warns that a k-mesh, which is shifted off Γ, lacks the crystal's symmetry. For 107 bulk crystals with that warning, the HSE06 gaps were within 0.1 eV of VASP's. Its effect on the slabs is untested.", "warnings": ["Spin–orbit coupling may close or invert Cu₂CdSnTe₄'s gap, which these edges don't allow for, so they may be out by a few tenths of an eV.", "The 4f electrons of Gd are held in the core, as for a trivalent atom, by pslibrary's PAW files with an added f projector that was set by agreement with VASP.", "Nothing tests how far the two crystals would react in time, or whether this interface could be grown. Other faces, endings or oxygen contents can give very different values."], "caution": "Some of these results are doubtful; see the notes after them.", "substrate": {"formula": "GdVO4", "space_group": "I4_1/amd", "lattice_lengths_A": [7.159, 7.159, 6.317], "face": "(100)", "cells_in_the_ending": 1, "outer_planes_before_relaxing": "O₂, Gd₂V₂O₄ at 1.3 Å, O₂ at 2.6 Å", "on_the_relaxed_bare_face": "each element's outermost atom lies at a depth of 0.0 Å for O, 1.2 Å for V and 1.3 Å for Gd", "hse06_gap_eV": 4.46, "r2scan_rvv10_gap_without_spin_orbit_coupling_eV": 3.31, "spin_orbit_coupling_included": true, "bare_ionisation_energy_eV": 8.59, "bare_electron_affinity_eV": 4.13}, "film": {"formula": "Cu2CdSnTe4", "space_group": "I-42m", "lattice_lengths_A": [6.214, 6.214, 12.35], "face": "(101)", "cells_in_the_ending": 1, "outer_planes_before_relaxing": "Te, Sn at 0.6 Å, Te at 1.2 Å, Cu at 2.0 Å", "on_the_relaxed_bare_face": "each element's outermost atom lies at a depth of 0.0 Å for Te, 1.1 Å for Sn, 1.8 Å for Cu and 3.2 Å for Cd", "note": "The lattice lengths are the unstrained crystal's, and the bare levels the strained film's.", "hse06_gap_eV": 0.51, "r2scan_rvv10_gap_without_spin_orbit_coupling_eV": 0.17, "spin_orbit_coupling_included": true, "bare_ionisation_energy_eV": 5.18, "bare_electron_affinity_eV": 4.66}, "fit": "2 cells of Cu₂CdSnTe₄(101) on 2 of GdVO₄(100), with [010] along [001], in 90.4 Å² and 208 atoms; the film is strained by +3.6% and +1.7% in the plane and −2.3% along its normal", "values": {"valence_offset_eV": 3.8, "conduction_offset_eV": -0.15, "work_of_separation_J_per_m2": 0.39, "shortest_distance_across_A": 2.18, "interface_dipole_eV": 0.38, "alignment": "straddling (type I), with the lower conduction edge in Cu₂CdSnTe₄ and the higher valence edge in Cu₂CdSnTe₄"}, "standard_errors": {"valence_offset_eV": 0.2, "conduction_offset_eV": 0.2, "interface_dipole_eV": 0.2}, "definitions": {"valence_offset_eV": "The film's valence edge less the substrate's.", "conduction_offset_eV": "The film's conduction edge less the substrate's.", "work_of_separation_J_per_m2": "The energy to part the interface into two relaxed slabs, with the film still strained.", "shortest_distance_across_A": "The shortest distance between an atom of the substrate and one of the film.", "interface_dipole_eV": "How far joining raises the film's levels against the substrate's, from where a common vacuum level puts them.", "standard_errors": "Rough allowances for tied endings, a field in a slab, charge in r²SCAN's bands or a semimetal's gap on the k-mesh. They aren't statistical, and leave out the method's own error."}, "search": ["the learned potential PET-MAD, with D3's dispersion, relaxed 32 placings of 2 pairs of endings, and has a work of separation of 0.47 J/m² for this one", "GdVO₄ ends, before relaxing and in one cell of its face, in O₂, Gd₂V₂O₄ at 1.3 Å, O₂ at 2.6 Å", "Cu₂CdSnTe₄ ends, before relaxing and in one cell of its face, in Te, Sn at 0.6 Å, Te at 1.2 Å, Cu at 2.0 Å", "the potential has no spin, and was given Y in place of Gd"], "other_endings": ["in the same DFT with Cu₂CdSnTe₄ ending in Cu, Te at 0.8 Å, Cd at 1.4 Å, Te at 2.0 Å, which ranks 0.05 J/m² behind: valence offset +3.60 eV, conduction offset −0.35 eV, dipole +0.20 eV and work of separation 0.34 J/m², with a bare ionisation energy of 5.19 eV for Cu₂CdSnTe₄ and Cu–O nearest across (its joined cell's furthest atom, of Cu, moved 1.41 Å; less sure, for a rearranged joined cell and a rearranged bare slab)"], "bonding": "shortest distance across 2.18 Å (Sn–O, the film's atom first); contacts within 1.17 times their covalent radii and 0.7 Å of both atoms' shortest: Sn–O 2.2 per nm² at 2.18–2.28 Å, Te–Gd 4.4 per nm² at 3.35–3.87 Å", "structure": {"cell_A": [[6.317, 0.0, 0.0], [0.0, 14.318, 0.0], [0.0, 0.0, 56.0]], "symbols": "O O Gd Gd V V O O O O O O O O Gd Gd V V O O O O O O O O Gd Gd V V O O O O O O O O Gd Gd V V O O O O O O O O Gd Gd V V O O O O O O O O Gd Gd V V O O O O O O O O Gd Gd V V O O O O O O O O Gd Gd V V O O O O O O O O Gd Gd V V O O O O O O O O Gd Gd V V O O O O O O O O Gd Gd V V O O O O O O O O Gd Gd V V O O O O O O Cu Te Cd Te Cu Te Sn Te Cu Te Cd Te Cu Te Sn Te Cu Te Cd Te Cu Te Sn Te Cu Te Cd Te Cu Te Sn Te Cu Te Cd Te Cu Te Sn Te Cu Te Cd Te Cu Te Sn Te Cu Te Cd Te Cu Te Sn Te Cu Te Cd Te Cu Te Sn Te", "substrate_atoms": 144, "positions_from_the_learned_potential_A": [[5.16, 3.58, 6.82], [5.9, 0.0, 6.82], [1.53, 14.31, 8.13], [3.21, 3.58, 8.13], [0.0, 3.58, 8.0], [4.74, 14.32, 8.0], [1.14, 2.27, 7.95], [3.6, 1.3, 7.95], [1.14, 4.88, 7.94], [3.6, 5.85, 7.95], [5.81, 14.31, 9.38], [5.25, 3.58, 9.38], [2.05, 14.31, 10.3], [2.69, 3.58, 10.3], [4.74, 3.58, 11.59], [6.31, 14.32, 11.59], [3.17, 14.32, 11.61], [1.57, 3.58, 11.61], [4.25, 5.84, 11.62], [0.48, 4.89, 11.62], [4.25, 1.31, 11.61], [0.49, 2.26, 11.62], [2.67, 3.58, 12.9], [2.07, 7.16, 12.9], [5.22, 3.58, 13.85], [5.83, 0.0, 13.85], [1.58, 0.0, 15.17], [3.16, 3.58, 15.17], [0.0, 3.58, 15.17], [4.74, 0.0, 15.17], [1.09, 2.26, 15.17], [3.65, 1.32, 15.17], [1.09, 4.9, 15.17], [3.65, 5.84, 15.17], [5.83, 0.0, 16.48], [5.22, 3.58, 16.48], [2.07, 0.0, 17.43], [2.67, 3.58, 17.43], [4.74, 3.58, 18.75], [0.0, 0.0, 18.75], [3.16, 0.0, 18.75], [1.58, 3.58, 18.75], [4.25, 5.84, 18.75], [0.49, 4.9, 18.75], [4.25, 1.32, 18.75], [0.49, 2.26, 18.75], [2.67, 3.58, 20.06], [2.07, 7.16, 20.06], [5.22, 3.58, 21.01], [5.83, 0.0, 21.01], [1.58, 0.01, 22.27], [3.15, 3.57, 22.28], [0.01, 3.59, 22.31], [4.73, 0.0, 22.31], [1.09, 2.28, 22.33], [3.64, 1.32, 22.32], [1.1, 4.89, 22.31], [3.65, 5.85, 22.31], [5.84, 14.31, 23.63], [5.2, 3.61, 23.63], [2.04, 0.02, 24.54], [2.66, 3.6, 24.61], [4.75, 3.6, 25.77], [0.03, 0.02, 25.8], [3.14, 0.03, 25.85], [1.61, 3.59, 25.96], [4.34, 5.89, 25.98], [0.51, 4.93, 25.98], [4.29, 1.34, 25.89], [0.45, 2.31, 26.0], [2.77, 3.58, 27.21], [2.17, 7.45, 27.18], [5.16, 10.73, 6.82], [5.9, 7.16, 6.82], [1.53, 7.16, 8.13], [3.21, 10.73, 8.13], [0.0, 10.74, 8.0], [4.74, 7.16, 8.0], [1.14, 9.43, 7.95], [3.6, 8.46, 7.95], [1.14, 12.04, 7.94], [3.6, 13.01, 7.95], [5.81, 7.15, 9.38], [5.25, 10.74, 9.38], [2.05, 7.15, 10.3], [2.69, 10.74, 10.3], [4.74, 10.74, 11.59], [6.31, 7.16, 11.59], [3.17, 7.16, 11.61], [1.57, 10.74, 11.61], [4.25, 13.0, 11.62], [0.48, 12.05, 11.62], [4.25, 8.47, 11.61], [0.49, 9.42, 11.62], [2.67, 10.74, 12.9], [2.07, 14.32, 12.9], [5.22, 10.74, 13.85], [5.83, 7.16, 13.85], [1.58, 7.16, 15.17], [3.16, 10.74, 15.17], [0.0, 10.74, 15.17], [4.74, 7.16, 15.17], [1.09, 9.42, 15.17], [3.65, 8.47, 15.17], [1.09, 12.05, 15.17], [3.65, 13.0, 15.17], [5.83, 7.16, 16.48], [5.22, 10.74, 16.48], [2.07, 7.16, 17.43], [2.67, 10.74, 17.43], [4.74, 10.74, 18.75], [0.0, 7.16, 18.75], [3.16, 7.16, 18.75], [1.58, 10.74, 18.75], [4.25, 13.0, 18.75], [0.49, 12.05, 18.75], [4.25, 8.47, 18.75], [0.49, 9.42, 18.75], [2.67, 10.74, 20.06], [2.07, 14.32, 20.06], [5.22, 10.74, 21.01], [5.83, 7.16, 21.01], [1.59, 7.16, 22.26], [3.17, 10.75, 22.24], [0.02, 10.75, 22.3], [4.74, 7.15, 22.32], [1.1, 9.43, 22.33], [3.65, 8.47, 22.35], [1.1, 12.06, 22.28], [3.64, 13.01, 22.31], [5.87, 7.12, 23.62], [5.2, 10.79, 23.6], [2.08, 7.07, 24.57], [2.65, 10.86, 24.51], [4.71, 10.8, 25.73], [0.05, 7.15, 25.77], [3.23, 7.19, 25.83], [1.56, 10.72, 25.79], [4.23, 13.0, 25.89], [0.46, 12.03, 25.98], [4.31, 8.49, 25.68], [0.47, 9.43, 25.66], [2.71, 10.41, 27.07], [2.04, 0.09, 27.1], [1.08, 1.88, 48.39], [6.02, 7.6, 49.18], [4.6, 5.79, 47.71], [5.45, 3.02, 47.4], [3.84, 0.96, 46.87], [2.37, 6.24, 46.02], [0.9, 3.88, 45.39], [2.41, 1.57, 44.8], [4.04, 6.79, 44.06], [5.59, 4.83, 43.29], [4.06, 2.49, 42.7], [2.43, 7.3, 42.11], [0.88, 5.35, 41.34], [2.4, 3.37, 40.57], [0.88, 1.04, 39.99], [5.56, 5.88, 39.4], [4.04, 3.9, 38.64], [5.59, 1.94, 37.87], [0.9, 6.76, 37.27], [2.43, 4.41, 36.68], [0.88, 2.46, 35.91], [5.56, 7.63, 35.15], [4.04, 5.31, 34.56], [5.56, 2.99, 33.98], [4.02, 1.05, 33.21], [2.32, 6.16, 32.47], [0.67, 3.94, 31.68], [2.34, 1.68, 31.34], [4.28, 6.37, 30.89], [5.45, 4.69, 29.44], [3.81, 2.29, 28.97], [5.88, 9.2, 28.58], [4.24, 9.04, 48.39], [2.86, 0.44, 49.18], [1.44, 12.95, 47.71], [2.29, 10.18, 47.4], [0.68, 8.12, 46.87], [5.53, 13.4, 46.02], [4.06, 11.04, 45.39], [5.57, 8.73, 44.8], [0.88, 13.95, 44.06], [2.43, 11.99, 43.29], [0.9, 9.65, 42.7], [5.59, 0.15, 42.11], [4.04, 12.51, 41.34], [5.56, 10.52, 40.57], [4.04, 8.2, 39.99], [2.4, 13.04, 39.4], [0.88, 11.06, 38.64], [2.43, 9.1, 37.87], [4.06, 13.92, 37.27], [5.59, 11.57, 36.68], [4.04, 9.62, 35.91], [2.4, 0.47, 35.15], [0.88, 12.47, 34.56], [2.4, 10.15, 33.98], [0.9, 8.19, 33.22], [5.62, 13.39, 32.52], [4.03, 11.08, 31.86], [5.47, 8.61, 31.33], [1.08, 13.86, 30.66], [2.96, 12.42, 29.62], [2.51, 9.02, 28.7], [5.36, 13.94, 29.02]], "relaxed_positions_A": [[5.16, 3.58, 6.82], [5.9, 0.0, 6.82], [1.53, 14.31, 8.13], [3.21, 3.58, 8.13], [0.0, 3.58, 8.0], [4.74, 14.32, 8.0], [1.14, 2.27, 7.95], [3.6, 1.3, 7.95], [1.14, 4.88, 7.94], [3.6, 5.85, 7.95], [5.81, 14.31, 9.38], [5.25, 3.58, 9.38], [2.05, 14.31, 10.3], [2.69, 3.58, 10.3], [4.74, 3.58, 11.59], [6.31, 14.32, 11.59], [3.17, 14.32, 11.61], [1.57, 3.58, 11.61], [4.25, 5.84, 11.62], [0.48, 4.89, 11.62], [4.25, 1.31, 11.61], [0.49, 2.26, 11.62], [2.67, 3.58, 12.9], [2.07, 7.16, 12.9], [5.22, 3.58, 13.85], [5.83, 0.0, 13.85], [1.58, 0.0, 15.17], [3.16, 3.58, 15.17], [0.0, 3.58, 15.17], [4.74, 0.0, 15.17], [1.09, 2.26, 15.17], [3.65, 1.32, 15.17], [1.09, 4.9, 15.17], [3.65, 5.84, 15.17], [5.83, 0.0, 16.48], [5.22, 3.58, 16.48], [2.07, 0.0, 17.43], [2.67, 3.58, 17.43], [4.74, 3.58, 18.75], [0.0, 0.0, 18.75], [3.16, 0.0, 18.75], [1.58, 3.58, 18.75], [4.25, 5.84, 18.75], [0.49, 4.9, 18.75], [4.25, 1.32, 18.75], [0.49, 2.26, 18.75], [2.67, 3.58, 20.06], [2.07, 7.16, 20.06], [5.22, 3.58, 21.01], [5.83, 0.0, 21.01], [1.57, 0.01, 22.33], [3.15, 3.58, 22.34], [-0.01, 3.59, 22.33], [4.73, 0.0, 22.32], [1.07, 2.28, 22.34], [3.64, 1.32, 22.32], [1.09, 4.89, 22.31], [3.65, 5.85, 22.32], [5.81, 14.3, 23.64], [5.21, 3.6, 23.65], [2.01, 0.01, 24.57], [2.66, 3.59, 24.6], [4.72, 3.62, 25.88], [-0.0, 0.04, 25.9], [3.12, 0.03, 25.88], [1.57, 3.62, 25.94], [4.3, 5.91, 26.04], [0.46, 4.94, 25.92], [4.25, 1.34, 25.88], [0.43, 2.32, 26.05], [2.68, 3.71, 27.19], [2.15, 7.48, 27.22], [5.16, 10.73, 6.82], [5.9, 7.16, 6.82], [1.53, 7.16, 8.13], [3.21, 10.73, 8.13], [0.0, 10.74, 8.0], [4.74, 7.16, 8.0], [1.14, 9.43, 7.95], [3.6, 8.46, 7.95], [1.14, 12.04, 7.94], [3.6, 13.01, 7.95], [5.81, 7.15, 9.38], [5.25, 10.74, 9.38], [2.05, 7.15, 10.3], [2.69, 10.74, 10.3], [4.74, 10.74, 11.59], [6.31, 7.16, 11.59], [3.17, 7.16, 11.61], [1.57, 10.74, 11.61], [4.25, 13.0, 11.62], [0.48, 12.05, 11.62], [4.25, 8.47, 11.61], [0.49, 9.42, 11.62], [2.67, 10.74, 12.9], [2.07, 14.32, 12.9], [5.22, 10.74, 13.85], [5.83, 7.16, 13.85], [1.58, 7.16, 15.17], [3.16, 10.74, 15.17], [0.0, 10.74, 15.17], [4.74, 7.16, 15.17], [1.09, 9.42, 15.17], [3.65, 8.47, 15.17], [1.09, 12.05, 15.17], [3.65, 13.0, 15.17], [5.83, 7.16, 16.48], [5.22, 10.74, 16.48], [2.07, 7.16, 17.43], [2.67, 10.74, 17.43], [4.74, 10.74, 18.75], [0.0, 7.16, 18.75], [3.16, 7.16, 18.75], [1.58, 10.74, 18.75], [4.25, 13.0, 18.75], [0.49, 12.05, 18.75], [4.25, 8.47, 18.75], [0.49, 9.42, 18.75], [2.67, 10.74, 20.06], [2.07, 14.32, 20.06], [5.22, 10.74, 21.01], [5.83, 7.16, 21.01], [1.59, 7.15, 22.32], [3.16, 10.75, 22.3], [0.0, 10.74, 22.32], [4.75, 7.16, 22.33], [1.09, 9.43, 22.34], [3.66, 8.47, 22.35], [1.09, 12.05, 22.29], [3.64, 13.01, 22.3], [5.85, 7.13, 23.64], [5.21, 10.79, 23.62], [2.07, 7.08, 24.61], [2.67, 10.89, 24.55], [4.73, 10.8, 25.82], [0.03, 7.17, 25.88], [3.2, 7.22, 25.88], [1.57, 10.73, 25.84], [4.22, 13.01, 25.91], [0.48, 12.04, 26.04], [4.3, 8.5, 25.71], [0.47, 9.45, 25.66], [2.7, 10.41, 27.11], [2.05, 0.09, 27.15], [1.14, 1.82, 48.47], [6.07, 7.53, 49.27], [4.66, 5.73, 47.8], [5.51, 2.96, 47.49], [3.9, 0.9, 46.95], [2.43, 6.18, 46.1], [0.96, 3.82, 45.48], [2.46, 1.51, 44.88], [4.1, 6.73, 44.15], [5.65, 4.77, 43.38], [4.12, 2.43, 42.78], [2.49, 7.24, 42.19], [0.94, 5.29, 41.42], [2.45, 3.3, 40.66], [0.93, 0.98, 40.07], [5.62, 5.82, 39.49], [4.1, 3.84, 38.73], [5.65, 1.88, 37.96], [0.96, 6.7, 37.36], [2.49, 4.35, 36.77], [0.94, 2.4, 36.0], [5.61, 7.57, 35.24], [4.09, 5.25, 34.65], [5.62, 2.93, 34.06], [4.08, 1.0, 33.31], [2.37, 6.09, 32.56], [0.7, 3.86, 31.74], [2.41, 1.64, 31.42], [4.36, 6.33, 31.03], [5.49, 4.67, 29.53], [3.83, 2.22, 29.01], [5.88, 9.18, 28.7], [4.3, 8.98, 48.47], [2.92, 0.38, 49.27], [1.5, 12.89, 47.8], [2.35, 10.12, 47.49], [0.74, 8.05, 46.95], [5.59, 13.34, 46.1], [4.12, 10.98, 45.48], [5.62, 8.67, 44.88], [0.94, 13.89, 44.15], [2.49, 11.93, 43.38], [0.96, 9.59, 42.78], [5.65, 0.08, 42.19], [4.1, 12.45, 41.42], [5.61, 10.46, 40.66], [4.09, 8.14, 40.07], [2.46, 12.98, 39.49], [0.94, 11.0, 38.73], [2.49, 9.04, 37.96], [4.12, 13.86, 37.36], [5.65, 11.51, 36.77], [4.1, 9.56, 36.0], [2.45, 0.41, 35.24], [0.93, 12.41, 34.65], [2.46, 10.09, 34.06], [0.95, 8.12, 33.31], [5.71, 13.35, 32.62], [4.1, 11.08, 31.97], [5.51, 8.58, 31.43], [1.12, 13.84, 30.74], [3.03, 12.37, 29.71], [2.54, 9.07, 28.81], [5.42, 13.9, 29.09]], "largest_force_eV_per_A": 0.038}, "notes_on_the_results": {"warnings": ["In r²SCAN's narrower gaps the two crystals' bands overlap, so charge that passes between them may make the offsets too small.", "The joined cell has rearranged, moving an atom of Te in Cu₂CdSnTe₄ by 4.0 Å, and another search could end elsewhere."]}, "run_times": ["structure search with the learned potential PET-MAD and D3 (208 atoms): 475 s on 16 vCPUs (AMD EPYC).", "r²SCAN+rVV10 potentials and edges of a bulk crystal in our DFT code (12 atoms): 6 s on 16 vCPUs (AMD EPYC).", "HSE06 band edges of a bulk crystal in our DFT code (12 atoms): 31 s on 16 vCPUs (AMD EPYC).", "r²SCAN+rVV10 potentials and edges of a bulk crystal in our DFT code (8 atoms): 8 s on 16 vCPUs (AMD EPYC).", "HSE06 band edges of a bulk crystal in our DFT code (8 atoms): 22 s on 16 vCPUs (Intel Xeon).", "r²SCAN+rVV10 relaxation of a slab in our DFT code, 3 runs (208 atoms): 4,891 to 6,356 s each on 60 vCPUs (Intel Xeon).", "r²SCAN+rVV10 single point of a slab in our DFT code, 2 runs (208 atoms): 1,666 to 1,991 s each on 60 vCPUs (Intel Xeon).", "r²SCAN+rVV10 relaxation of a slab in our DFT code (144 atoms): 1,636 s on 16 vCPUs (Intel Xeon).", "r²SCAN+rVV10 single point of a slab in our DFT code (144 atoms): 562 s on 16 vCPUs (Intel Xeon).", "r²SCAN+rVV10 relaxation of a slab in our DFT code, 2 runs (64 atoms): 149 to 315 s each on 16 vCPUs (Intel Xeon).", "r²SCAN+rVV10 single point of a slab in our DFT code, 2 runs (64 atoms): 82 to 109 s each on 16 vCPUs (Intel Xeon)."]}